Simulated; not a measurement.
{"series": "Selective deposition: Zr(NMe₂)₄ [tetrakis(dimethylamido)zirconium] on a layer of each inhibitor on bare Cu(111)", "what_changes": "the inhibitor", "about": "These values are gathered from the members' own records, and the series may have further members that aren't given here. A pair of members is compared in the methods that have both. The methods disagree on it if two put it in opposite orders, each by more than any stated margin, and it's otherwise too close to tell if one is within that margin. Signs are counted likewise. A percentage is null where the mean size is within the margin. Agreement between methods doesn't show that they're right.", "quantities": [{"quantity": "the whole precursor's adsorption energy on the full layer, in eV", "methods_and_checks": ["Plane-wave PAW DFT on slabs in the DFT code. Learned potentials proposed the structures, r²SCAN+rVV10 converged them, and any other method is a single point on those. Energies have no zero-point terms. Each member has the fastest of its searched reactions, by transition-state theory at 250 °C and 10 Pa, so the sort can change along the series. A product can fall back until its by-product leaves, or until a further step uses it up, which is assumed to take a second. An H atom that splits off an arriving molecule on a metal is assumed not to return. The layer is one packing in a small periodic cell, on an ideal slab, and a missing molecule repeats in every cell. A real layer has a range of gaps, and boundaries and dirt, and can spread aside to make room. A co-reactant can also change it, as by hydrolysing a silane's remaining ligands. So these numbers don't say whether a real film grows. No barrier in a layer has been checked against a measurement. Forty cases on layers were searched again, from another seed and with twice the effort. In r²SCAN+rVV10, 76 bound states moved by 0.06 eV on average (5% of the binding), and three were lower by 0.2 to 0.9 eV. 126 reactions' tops moved by 0.15 eV (13% of their mean distance from the gas's level): 12 were lower by 0.2 to 1.3 eV, and 14 higher by 0.2 to 1.0. So the fastest rate at 250 °C moved over a hundredfold on 17 of 75 faces. Both searches share their potentials and their rules for sites, and can miss the same path. These are calculated steps on ideal slabs, and no forecast of whether or where a film grows, even where the methods agree. A rule that we built on such steps called 22 of 50 published cases of selective deposition rightly (44%), where always saying “no selectivity” gets 25."], "members": [{"member": "AcOH [acetic acid]", "r²SCAN+rVV10": -0.59, "rev-vdW-DF2": -0.48, "optB88-vdW": -0.78}, {"member": "Hacac [acetylacetone (enol)]", "r²SCAN+rVV10": -0.7, "rev-vdW-DF2": -0.61, "optB88-vdW": -0.9}, {"member": "aniline", "r²SCAN+rVV10": -0.58, "rev-vdW-DF2": -0.52, "optB88-vdW": -0.78}]}, {"quantity": "the energy of the fastest reaction's top on the full layer, from the reactants, in eV"}, {"quantity": "the whole precursor's adsorption energy on the layer with one molecule missing, in eV", "methods_and_checks": ["Plane-wave PAW DFT on slabs in the DFT code. Learned potentials proposed the structures, r²SCAN+rVV10 converged them, and any other method is a single point on those. Energies have no zero-point terms. Each member has the fastest of its searched reactions, by transition-state theory at 250 °C and 10 Pa, so the sort can change along the series. A product can fall back until its by-product leaves, or until a further step uses it up, which is assumed to take a second. An H atom that splits off an arriving molecule on a metal is assumed not to return. The layer is one packing in a small periodic cell, on an ideal slab, and a missing molecule repeats in every cell. A real layer has a range of gaps, and boundaries and dirt, and can spread aside to make room. A co-reactant can also change it, as by hydrolysing a silane's remaining ligands. So these numbers don't say whether a real film grows. No barrier in a layer has been checked against a measurement. Forty cases on layers were searched again, from another seed and with twice the effort. In r²SCAN+rVV10, 76 bound states moved by 0.06 eV on average (5% of the binding), and three were lower by 0.2 to 0.9 eV. 126 reactions' tops moved by 0.15 eV (13% of their mean distance from the gas's level): 12 were lower by 0.2 to 1.3 eV, and 14 higher by 0.2 to 1.0. So the fastest rate at 250 °C moved over a hundredfold on 17 of 75 faces. Both searches share their potentials and their rules for sites, and can miss the same path. These are calculated steps on ideal slabs, and no forecast of whether or where a film grows, even where the methods agree. A rule that we built on such steps called 22 of 50 published cases of selective deposition rightly (44%), where always saying “no selectivity” gets 25."], "members": [{"member": "AcOH [acetic acid]", "r²SCAN+rVV10": -0.91, "rev-vdW-DF2": -0.61, "optB88-vdW": -0.99}, {"member": "Hacac [acetylacetone (enol)]", "r²SCAN+rVV10": -1.2, "rev-vdW-DF2": -0.57, "optB88-vdW": -0.96}, {"member": "aniline", "r²SCAN+rVV10": -0.6, "rev-vdW-DF2": -0.53, "optB88-vdW": -0.82}]}, {"quantity": "the energy of the fastest reaction's top on the layer with one molecule missing, from the reactants, in eV"}]}